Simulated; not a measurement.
{"material": "amorphous Al₆₈Si₂₇Y₅ oxide", "family": "silicate, aluminate and oxynitride glasses", "design": {"Al": 68, "Mg": 0, "Sr": 0, "La": 0, "Y": 5, "Sc": 0, "Ta": 0, "Ti": 0, "nitrogen": 0}, "nominal_atomic_percent": {"Al": 25.81, "Si": 10.25, "Y": 1.9, "O": 62.05}, "method": "One small cell of this glass, which a learned potential quenched from the melt. r²SCAN in the DFT code relaxed the atoms without spin, in a cell whose volume the potential had set, and HSE06 was run on the result. A gap lies between a cell's highest filled and lowest empty levels at Γ, so tail and defect states count. The formation energy is from the elements' crystals and O₂ and N₂ molecules, with no correction. The quench is many orders of magnitude faster than any real melt's, and the glass has no hydrogen or pores, so a deposited film may be denser or lighter. This composition may crystallise or unmix when it is really melted.", "check_against_measurements": "None of these values has been checked against measurements.", "atoms_in_the_cell": {"Al": 21, "O": 49, "Si": 8, "Y": 1}, "shows_crystalline_order": false, "formation_energy_ev_per_atom": -3.071, "r2scan_gap_ev": 4.227, "hse06_gap_ev": 5.322, "relaxation": {"converged": true, "steps": 5, "energy_change_ev": -0.084, "largest_force_left_ev_per_angstrom": 0.044}, "structure_from_the_learned_potential": {"cubic_cell_side_angstrom": 9.929, "positions_angstrom": {"Al": [[8.607, 2.697, 9.774], [2.936, 0.329, 5.153], [6.075, 9.528, 5.95], [2.505, 6.04, 0.871], [1.179, 9.828, 7.422], [2.567, 8.803, 2.536], [7.368, 7.836, 3.805], [3.617, 8.045, 6.795], [4.458, 5.041, 5.562], [3.183, 1.693, 2.439], [8.166, 0.766, 6.991], [6.927, 4.844, 3.137], [5.648, 9.131, 8.919], [8.592, 5.38, 0.475], [0.831, 7.677, 9.761], [5.667, 9.061, 1.72], [5.748, 6.176, 0.401], [1.897, 4.657, 8.478], [0.499, 8.586, 5.177], [8.983, 3.756, 7.286], [1.784, 5.775, 4.071]], "O": [[6.736, 9.731, 7.633], [3.4, 4.139, 7.878], [4.234, 6.027, 1.432], [7.232, 3.346, 3.883], [2.857, 4.664, 4.905], [9.426, 4.127, 1.449], [9.557, 9.635, 6.535], [0.943, 9.45, 9.171], [5.501, 4.001, 6.515], [4.135, 8.676, 8.302], [7.117, 1.056, 5.464], [8.465, 2.064, 8.088], [8.554, 4.325, 8.992], [4.202, 6.601, 6.175], [7.018, 5.415, 1.421], [9.273, 6.922, 0.194], [1.958, 7.753, 1.226], [5.558, 5.225, 8.953], [9.563, 9.663, 1.433], [9.109, 8.667, 3.872], [5.785, 7.495, 2.866], [1.976, 4.228, 0.298], [1.773, 9.318, 4.103], [2.101, 0.471, 1.521], [8.031, 6.1, 3.855], [3.112, 7.069, 3.536], [0.823, 3.925, 7.338], [0.498, 6.806, 4.97], [1.869, 8.443, 6.571], [0.294, 4.56, 4.301], [7.205, 9.372, 2.583], [3.258, 1.721, 4.21], [4.526, 2.392, 1.544], [4.343, 9.421, 5.746], [1.888, 6.384, 9.061], [5.25, 5.244, 3.821], [1.724, 2.81, 2.587], [4.163, 9.522, 2.486], [6.85, 8.167, 5.36], [1.631, 5.406, 2.324], [8.547, 5.197, 6.329], [2.023, 1.115, 6.502], [5.291, 2.599, 8.875], [7.181, 2.423, 0.809], [9.09, 2.563, 5.737], [5.974, 7.911, 0.276], [8.896, 1.365, 3.445], [5.668, 0.383, 0.325], [0.262, 1.961, 0.181]], "Si": [[9.208, 5.633, 4.96], [0.781, 0.533, 0.605], [4.535, 6.492, 3.024], [8.02, 2.166, 4.578], [5.654, 2.042, 0.442], [4.993, 4.005, 8.066], [1.092, 3.949, 1.681], [8.744, 9.842, 2.795]], "Y": [[1.545, 2.968, 5.288]]}}, "structure_relaxed_by_dft": {"cubic_cell_side_angstrom": 9.929, "positions_angstrom": {"Al": [[8.595, 2.701, 9.77], [2.957, 0.338, 5.161], [6.063, 9.531, 5.926], [2.5, 6.043, 0.868], [1.199, 9.824, 7.424], [2.577, 8.814, 2.54], [7.366, 7.84, 3.804], [3.623, 8.028, 6.819], [4.466, 5.036, 5.593], [3.187, 1.729, 2.431], [8.154, 0.759, 6.988], [6.922, 4.847, 3.129], [5.638, 9.121, 8.908], [8.612, 5.383, 0.477], [0.843, 7.672, 9.763], [5.667, 9.041, 1.699], [5.739, 6.163, 0.395], [1.892, 4.65, 8.473], [0.504, 8.584, 5.192], [8.972, 3.76, 7.29], [1.788, 5.776, 4.077]], "O": [[6.715, 9.723, 7.61], [3.395, 4.146, 7.859], [4.231, 6.037, 1.432], [7.236, 3.351, 3.877], [2.856, 4.666, 4.926], [9.432, 4.124, 1.448], [9.569, 9.645, 6.542], [0.942, 9.446, 9.181], [5.51, 3.988, 6.529], [4.112, 8.659, 8.332], [7.12, 1.057, 5.452], [8.445, 2.071, 8.079], [8.559, 4.33, 8.998], [4.234, 6.596, 6.204], [7.022, 5.402, 1.41], [9.284, 6.927, 0.2], [1.961, 7.766, 1.234], [5.549, 5.225, 8.942], [9.56, 9.673, 1.434], [9.102, 8.684, 3.886], [5.793, 7.485, 2.855], [1.972, 4.256, 0.308], [1.785, 9.311, 4.116], [2.109, 0.493, 1.517], [8.039, 6.106, 3.846], [3.123, 7.068, 3.554], [0.812, 3.922, 7.333], [0.487, 6.802, 4.979], [1.866, 8.422, 6.591], [0.304, 4.557, 4.292], [7.204, 9.362, 2.583], [3.253, 1.72, 4.198], [4.529, 2.403, 1.525], [4.334, 9.403, 5.761], [1.901, 6.391, 9.067], [5.249, 5.241, 3.823], [1.72, 2.822, 2.577], [4.175, 9.517, 2.491], [6.846, 8.168, 5.355], [1.616, 5.434, 2.327], [8.523, 5.187, 6.308], [2.033, 1.113, 6.505], [5.305, 2.593, 8.864], [7.178, 2.399, 0.803], [9.092, 2.565, 5.733], [5.995, 7.897, 0.265], [8.882, 1.375, 3.436], [5.654, 0.372, 0.321], [0.26, 1.96, 0.148]], "Si": [[9.21, 5.617, 4.959], [0.777, 0.547, 0.608], [4.537, 6.49, 3.031], [8.02, 2.174, 4.581], [5.65, 2.03, 0.426], [4.983, 3.991, 8.067], [1.095, 3.974, 1.689], [8.735, 9.846, 2.797]], "Y": [[1.543, 2.97, 5.305]]}}, "run_times": ["a learned potential's quench at 7 K/ps in LAMMPS, 4 melts to a run, 4 runs (398 to 403 atoms): 2,782 to 4,896 s each on 4 vCPUs (AMD EPYC, Intel Xeon).", "a learned potential's quench of 6 small cells in LAMMPS (79 atoms): 224 s on 4 vCPUs (AMD EPYC).", "r²SCAN relaxation, 6 runs (79 to 82 atoms): 22 to 42 s each on 16 vCPUs (AMD EPYC).", "r²SCAN single point, 6 runs (79 to 82 atoms): 5 to 12 s each on 16 vCPUs (AMD EPYC).", "HSE06 single point, 6 runs (79 to 82 atoms): 18 to 23 s each on 16 vCPUs (AMD EPYC)."]}